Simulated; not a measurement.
{"subject": "Diffusion of the Al interstitial along the coincidence interface of Al3Sc(111) with N-terminated wurtzite AlN(000-1)", "series": ["Interstitials diffusing along the coincidence interface of Al3Sc(111) with N-terminated wurtzite AlN(000-1), in which the moving element changes", "Diffusion of the Al interstitial along interfaces of Al3Sc (L12), in which the liner or cap changes"], "method": "Plane-wave PAW r²SCAN, at a cutoff of 510 eV, with no spin–orbit coupling, zero-point energy, tunnelling or entropy. The periodic cell has 212 sites and one defect, 11.6 Å from its images. Its size is fixed, as are the atoms at its second interface, 16.5 Å away through the Al3Sc and 10.2 Å on the other side. The perfect crystal's cell has 108 sites, and meshes that are about as dense. A learned potential proposed the defect's forms and the hops between them, some of several atoms at once, from 4.5 Å into the Al3Sc, where heights are negative, to 1.0 Å beyond the interface. Any Al site of the AlN in that zone counted as the wire's do. An optimiser of ours then relaxed on r²SCAN's forces the forms that might be lowest, and the forms and saddles of the lowest routes, aiming at 0.03 eV/Å, on 4 k-points and with a Gaussian smearing of 0.25 eV. Those runs had no spin. Hops in which atoms pass from site to site in a ring round the cell, or that take an antisite about half its width from the rest of the defect, were left out. Each relaxed hop was traced from end to end, in steps that move no atom by more than about 1 Å, so a short one may have no points but its ends and its top. No frequencies were calculated. Each energy is a single point on 20 k-points, with a search for lower electronic states, extrapolated from a smearing of 0.15 eV. There the program solves a few k-points and interpolates to the rest, and the search's trials take a coarser mesh. The other methods are such single points on r²SCAN's deciding structures, on 20 k-points, scaled to their own volume of Al3Sc: PBEsol (480 eV, lengths × 0.9961) and RPBE (480 eV, lengths × 1.0128). Lengths, charges and moments are r²SCAN's. A route is a chain of hops that carries the defect on without end, at least partly along the named direction, and its migration barrier is its highest point over that defect's lowest form. Forms with Al on the other element's site, beside an extra atom of that, were sought too, and a barrier counts from one if it's lowest. Hops to them weren't sought systematically, though any that turned up count, and that atom wasn't followed away. The clean interface has the crystal's composition, and a strongly bound defect may mean that a real one doesn't. Each migration barrier counts from the lowest state in its own cell, so where the interface binds the mover it can have a higher one than the crystal and still carry more.", "known_errors": "In random cases without a gap, a second search, twice as hard and on another potential, changed the easiest direction's value by 0.03 eV on average (2% of the mean value), and by over 0.1 eV in 4 of 32, and the other direction's by 0.02 eV on average (1% of the mean value), and by over 0.1 eV in 3 of 32. In tests, mostly of metals' grain boundaries, a new search in a cell of about twice the area changed the easiest direction's value by 0.15 eV on average (8% of the mean value), and by over 0.1 eV in 7 of 12, and the other direction's by 0.13 eV on average (6% of the mean value), and by over 0.1 eV in 3 of 11. One ordered boundary or interface at 0 K isn't a real one, which is more disordered and has many routes.", "lab_check": "This sort missed its lab check, of activation energies along wires' interfaces. Differences between liners or caps were off by 0.39 eV, or 128% of their measured size. Real liners and caps are often amorphous, and ours are crystals.", "clean_interface": {"method": "r²SCAN", "surface_cells_of_wire_and_partner": [4, 13], "angle_between_their_shortest_lattice_vectors_deg": 13.9, "wire_strain_percent": 0, "partner_principal_strains_percent": [3.2, 3.2], "wire_thickness_A": 16.5, "partner_thickness_A": 10.2, "wire_atoms_in_a_full_layer": 16, "wire_atoms_added_at_the_interface": 12, "wires_outer_layers": [{"atoms": 13, "spacing_from_the_partners_first_layer_A": 1.99}], "pairs_across_the_interface": {"Al-Al": {"shortest_A": 2.93}, "Al-N": {"shortest_A": 1.93, "within_2.3_A": {"pairs_per_nm2": 7.8, "mean_A": 1.95}}, "Sc-Al": {"shortest_A": 3.04, "within_3.49_A": {"pairs_per_nm2": 10.4, "mean_A": 3.22}}, "Sc-N": {"shortest_A": 2.09, "within_2.89_A": {"pairs_per_nm2": 3.5, "mean_A": 2.11}}}, "work_of_separation_J_m2": 3.52, "parted_face": "The faces keep the interface's own arrangement or number of atoms, so they aren't both perfect.", "work_of_adhesion_against_a_perfect_face_J_m2": 3.15, "work_of_parting_one_layer_within_the_wire_J_m2": 1.97, "found_by": "learned potentials' searches over translations and the number of the wire's formula units, with the lowest forms relaxed in r²SCAN. The orientation and termination were chosen, and the interface was kept sharp.", "antisites": "Unlike atoms of the wire have changed places beside the clean interface, so some may lie on the other element's sites. Sites here are named by their atoms in the clean cell. So a guest or vacancy in such an atom's place is really on the other sublattice, and its binding includes that antisite's removal, while the other element in its place restores the crystal's order."}, "in_the_perfect_crystal": [{"defect": "the Al interstitial", "searched": {"PET-MAD": {"starts": 114, "forms": 3, "paths": 89}, "r²SCAN": {"forms": 3, "paths": 1, "further_tops_looked_at": 4}}, "forms": [{"form": "A", "atoms_between_sites": ["Al"], "Al_atom_farthest_off_a_site": {"neighbours_A": {"Al": [2.51, 2.53, 2.53, 2.53, 2.53, 2.53]}, "next_atom_beyond_those_A": 3.45, "Voronoi_volume_A3": 15.5, "from_the_nearest_Al_site_A": 2.01}, "host_atoms_well_off_their_sites": 1, "over_the_lowest_form_eV": {"r²SCAN": 0.0}}, {"form": "B", "atoms_between_sites": ["Al", "Al"], "Al_atom_farthest_off_a_site": {"neighbours_A": {"Al": [2.42, 2.52, 2.52, 2.52, 2.52, 2.87], "Sc": [3.02, 3.02, 3.02, 3.02]}, "next_atom_beyond_those_A": 4.1, "Voronoi_volume_A3": 14.9, "from_the_nearest_Al_site_A": 1.23}, "host_atoms_well_off_their_sites": 2, "over_the_lowest_form_eV": {"r²SCAN": 0.07}}, {"form": "C", "atoms_between_sites": ["Al", "Al"], "Al_atom_farthest_off_a_site": {"neighbours_A": {"Al": [2.18, 2.55, 2.56, 2.65, 2.65], "Sc": [2.35]}, "next_atom_beyond_those_A": 2.87, "Voronoi_volume_A3": 14.4, "from_the_nearest_Al_site_A": 1.09, "Bader_charge_e": -0.71}, "host_atoms_well_off_their_sites": 2, "over_the_lowest_form_eV": {"r²SCAN": 2.85}}], "main_hops": [{"hop": 1, "between_forms": ["B", "A"], "atoms_that_move_A": [["Al", 0.82]], "Al_at_the_top": {"neighbours_A": {"Al": [2.42, 2.52, 2.52, 2.52, 2.52, 2.87], "Sc": [3.02, 3.02, 3.02, 3.02]}, "next_atom_beyond_those_A": 4.1, "Voronoi_volume_A3": 14.9}, "top": "Its higher end, as no barrier was found between the two.", "top_over_its_two_ends_eV": {"r²SCAN": [0.0, 0.07]}, "top_over_the_lowest_form_eV": {"r²SCAN": 0.07}}], "lowest_route_in_any_direction": {"hops_in_a_repeat": 2, "repeat_A": 4.09, "highest_hop": 1, "migration_barrier_eV": {"r²SCAN": 0.07, "PBEsol": 0.04, "RPBE": 0.05}}}], "at_the_interface": [{"defect": "the Al interstitial", "searched": {"PET-MAD": {"starts": 396, "forms": 32, "paths": 109}, "r²SCAN": {"forms": 9, "paths": 3, "further_tops_looked_at": 2}}, "forms": [{"form": "A", "atoms_between_sites": ["Al", "Al", "Al", "Al", "Sc"], "Al_atom_farthest_off_a_site": {"height_A": -0.61, "neighbours_A": {"N": [1.86]}, "next_atom_beyond_those_A": 2.66, "Voronoi_volume_A3": 17.3, "from_the_nearest_Al_site_A": 2.76, "Bader_charge_e": 0.01}, "host_atoms_well_off_their_sites": 2, "over_the_lowest_form_eV": {"r²SCAN": 0.0}}, {"form": "B", "antisites": ["Sc on Al"], "atoms_between_sites": ["Al", "Al", "Sc"], "Al_atom_farthest_off_a_site": {"height_A": -0.93, "neighbours_A": {"N": [1.92]}, "next_atom_beyond_those_A": 2.68, "Voronoi_volume_A3": 20.0, "from_the_nearest_Al_site_A": 2.74}, "host_atoms_well_off_their_sites": 4, "over_the_lowest_form_eV": {"r²SCAN": 0.24}}, {"form": "C", "antisites": ["Sc on Al"], "atoms_between_sites": ["Al", "Al", "Sc"], "Al_atom_farthest_off_a_site": {"height_A": -0.93, "neighbours_A": {"N": [1.93]}, "next_atom_beyond_those_A": 2.69, "Voronoi_volume_A3": 19.9, "from_the_nearest_Al_site_A": 2.71}, "host_atoms_well_off_their_sites": 4, "over_the_lowest_form_eV": {"r²SCAN": 0.27}}, {"form": "D", "atoms_between_sites": ["Al"], "Al_atom_farthest_off_a_site": {"height_A": -3.94, "neighbours_A": {"Al": [2.57, 2.58, 2.58, 2.76, 2.76, 2.76, 2.88, 2.88, 2.88], "Sc": [2.72]}, "next_atom_beyond_those_A": 3.78, "Voronoi_volume_A3": 15.4, "from_the_nearest_Al_site_A": 2.38}, "host_atoms_well_off_their_sites": 1, "over_the_lowest_form_eV": {"r²SCAN": 0.47}}, {"form": "E", "atoms_between_sites": ["Al", "Al", "Al", "Al"], "Al_atom_farthest_off_a_site": {"height_A": -3.7, "neighbours_A": {"Al": [2.64, 2.64, 2.64, 2.74, 2.74, 2.75]}, "next_atom_beyond_those_A": 3.24, "Voronoi_volume_A3": 17.7, "from_the_nearest_Al_site_A": 1.72}, "host_atoms_well_off_their_sites": 4, "over_the_lowest_form_eV": {"r²SCAN": 1.04}}], "main_hops": [{"hop": 1, "between_forms": ["D", "E"], "atoms_that_move_A": [["Al", 2.72], ["Al", 2.32], ["Al", 1.73], ["Al", 0.96], ["Al", 0.93]], "Al_at_the_top": {"height_A": -3.59, "neighbours_A": {"Al": [2.52, 2.52, 2.55, 2.57]}, "next_atom_beyond_those_A": 2.86, "Voronoi_volume_A3": 18.0}, "top_over_its_two_ends_eV": {"r²SCAN": [0.99, 0.43]}, "top_over_the_lowest_form_eV": {"r²SCAN": 1.46}}, {"hop": 2, "between_forms": ["D", "E"], "atoms_that_move_A": [["Al", 2.72], ["Al", 2.32], ["Al", 1.74], ["Al", 0.96], ["Al", 0.94]], "Al_at_the_top": {"height_A": -3.58, "neighbours_A": {"Al": [2.52, 2.52, 2.55, 2.56]}, "next_atom_beyond_those_A": 2.86, "Voronoi_volume_A3": 18.0}, "top_over_its_two_ends_eV": {"r²SCAN": [1.01, 0.44]}, "top_over_the_lowest_form_eV": {"r²SCAN": 1.48}}], "lowest_route_along_[10-1]": {"hops_in_a_repeat": 2, "repeat_A": {"[10-1]": 5.78, "[-12-1]": 10.01}, "highest_hop": 2, "migration_barrier_eV": {"r²SCAN": 1.48, "PBEsol": 1.64, "RPBE": 1.31}}, "lowest_route_along_[-12-1]": {"hops_in_a_repeat": 2, "repeat_A": {"[10-1]": 5.78, "[-12-1]": 10.01}, "highest_hop": 2, "migration_barrier_eV": {"r²SCAN": 1.48, "PBEsol": 1.64, "RPBE": 1.31}}}], "result": {"in the perfect crystal": {"migration_barrier_eV": {"r²SCAN": 0.07, "PBEsol": 0.04, "RPBE": 0.05}}, "along [10-1]": {"migration_barrier_eV": {"r²SCAN": 1.48, "PBEsol": 1.64, "RPBE": 1.31}}, "along [-12-1]": {"migration_barrier_eV": {"r²SCAN": 1.48, "PBEsol": 1.64, "RPBE": 1.31}}, "segregation_energy_eV_negative_if_bound": {"r²SCAN": -2.87, "PBEsol": -3.15, "RPBE": -2.67}, "easiest_top_over_the_lowest_state_in_the_perfect_crystal_eV": {"r²SCAN": -1.39, "PBEsol": -1.51, "RPBE": -1.36}, "easiest_direction_less_the_perfect_crystal_eV": {"r²SCAN": 1.41, "PBEsol": 1.6, "RPBE": 1.26}, "agreement": "The methods agree on the sign. In r²SCAN, PBEsol and RPBE the migration barrier is higher along the interface. They span 0.34 eV, or 21% of the largest.", "with_the_segregation_energy_counted": {"about": "That difference plus the segregation energy is the change in the activation energy of the flux that this defect carries, while it's dilute and in equilibrium with the perfect crystal. A strongly bound one soon fills its sites, and then gains less. Another defect may carry more.", "easiest_direction_less_the_perfect_crystal_eV": {"r²SCAN": -1.46, "PBEsol": -1.55, "RPBE": -1.41}, "agreement": "The methods agree on the sign. In r²SCAN, PBEsol and RPBE that flux has a lower activation energy along the interface. They span 0.14 eV, or 9% of the largest."}, "log10_rates": {"about": "The common logarithm of (kT/h) exp(−E/kT), per second, with that migration barrier as E. The prefactor is assumed, and entropies and correlation are left out, so it may be off by a few powers of ten. It's for a defect that is already there.", "at_100_C": {"easiest direction": {"r²SCAN": -7.1, "PBEsol": -9.3, "RPBE": -4.8, "spread": 4.5}, "perfect crystal": {"r²SCAN": 11.9, "PBEsol": 12.4, "RPBE": 12.2, "spread": 0.5}}, "at_400_C": {"easiest direction": {"r²SCAN": 2.1, "PBEsol": 0.9, "RPBE": 3.3, "spread": 2.4}, "perfect crystal": {"r²SCAN": 12.6, "PBEsol": 12.8, "RPBE": 12.8, "spread": 0.2}}}}, "structures": {"of": "the Al interstitial, at the interface, relaxed in r²SCAN", "cell_A": [[11.5584, 0.0, 0.0], [-5.7792, 10.0099, 0.0], [0.4357, -1.8215, 26.6868]], "interface_at_z_A": 13.34, "symbols": "Sc Sc Sc Sc N N N N N N N N N N N N N Al Al Al Al Al Al Al Al Al Al Al Al Al Al Al Al Al Al Al Al Al Al Al Al Al Sc Sc Sc Sc Sc Sc Sc Sc Sc Sc Sc Sc Sc Sc Sc Sc Sc Sc Sc Sc N N N N N N N N N N N N N N N N N N N N N N N N N N N N N N N N N N N N N N N Sc Sc Sc Al Al Al Al Al Al Al Al Al Al Al Al Al Al Al Al Al Al Al Al Al Al Al Al Al Al Al Al Al Al Al Al Al Al Al Al Al Al Al Al Al Al Al Al Al Al Al Al Al Al Al Al Al Al Al Al Al Al Al Al Al Al Al Al Al Al Al Al Al Al Al Al Al Al Al Al Al Al Al Al Al Al Al Al Al Al Al Al Al Al Al Al Al Al Al Al Al Al Al Al Al Al Al Al Al Al Al Al Al", "lowest_form_A": [[6.59, 7.03, 24.88], [9.44, 2.07, 24.97], [0.8, 7.12, 24.88], [3.61, 2.07, 24.88], [-2.54, 3.92, 21.59], [6.77, 6.24, 21.71], [5.93, 3.16, 21.63], [4.52, 8.52, 21.63], [3.68, 5.42, 21.63], [2.84, 2.34, 21.71], [8.09, 0.8, 21.59], [1.43, 7.7, 21.7], [0.59, 4.61, 21.64], [-0.29, 1.55, 21.59], [5.02, 0.04, 21.64], [-1.65, 6.96, 21.65], [1.9, -0.73, 21.65], [2.22, -0.42, 24.78], [-2.12, 7.07, 24.79], [10.94, -0.4, 24.85], [-0.71, 4.6, 24.86], [0.74, 2.11, 24.89], [7.99, 4.53, 24.89], [8.05, -0.42, 24.88], [3.72, 7.06, 24.82], [5.12, -0.43, 24.79], [5.08, 4.54, 24.82], [6.55, 2.02, 24.86], [2.21, 4.63, 24.82], [9.46, 2.09, 21.52], [7.25, 4.42, 22.26], [6.34, 1.36, 22.24], [4.95, 6.73, 22.24], [4.17, 3.67, 22.25], [3.24, 0.52, 22.24], [8.54, -0.99, 22.25], [1.92, 5.88, 22.25], [1.03, 2.83, 22.27], [0.09, -0.24, 22.24], [-0.34, 8.26, 22.24], [-1.17, 5.15, 22.24], [-3.41, 7.49, 22.24], [-2.58, 7.24, 0.57], [0.36, 2.25, 0.57], [3.23, 7.23, 0.57], [6.13, 2.19, 0.57], [0.34, 5.57, 2.9], [3.23, 0.55, 2.9], [6.11, 5.55, 2.9], [9.02, 0.54, 2.9], [3.22, 3.89, 5.27], [0.34, 8.9, 5.26], [9.01, 3.89, 5.32], [6.11, 8.88, 5.27], [6.15, 2.2, 7.62], [3.22, 7.22, 7.65], [0.33, 2.26, 7.63], [-2.59, 7.2, 7.62], [8.94, 0.53, 10.01], [6.12, 5.61, 10.0], [3.21, 0.54, 10.07], [0.38, 5.51, 10.0], [9.48, 2.07, 14.24], [7.22, 4.4, 14.23], [6.34, 1.31, 14.31], [5.01, 6.69, 14.33], [4.07, 3.64, 14.41], [3.24, 0.55, 14.59], [8.59, -0.98, 14.35], [1.89, 5.95, 14.33], [1.03, 2.84, 14.3], [0.15, -0.27, 14.43], [-0.28, 8.3, 14.41], [-1.21, 5.18, 14.23], [-3.43, 7.51, 14.27], [-2.54, 3.88, 16.71], [6.8, 6.2, 16.71], [5.91, 3.13, 16.74], [4.56, 8.49, 16.78], [3.68, 5.44, 16.79], [2.78, 2.36, 16.82], [8.14, 0.82, 16.77], [1.46, 7.73, 16.78], [0.56, 4.65, 16.72], [-0.33, 1.58, 16.78], [5.04, 0.04, 16.83], [-1.66, 6.96, 16.74], [1.91, -0.76, 16.83], [9.46, 2.1, 19.32], [7.23, 4.44, 19.17], [6.33, 1.34, 19.19], [5.02, 6.71, 19.2], [4.14, 3.63, 19.2], [3.23, 0.55, 19.22], [8.54, -1.02, 19.19], [1.89, 5.92, 19.2], [1.04, 2.86, 19.2], [0.12, -0.25, 19.19], [-0.32, 8.24, 19.21], [-1.19, 5.18, 19.16], [-3.43, 7.46, 19.22], [3.73, 3.67, 12.32], [-0.08, 8.57, 12.32], [0.28, -0.6, 12.33], [-1.12, 9.73, 0.53], [0.33, 7.24, 0.52], [-3.99, 9.74, 0.53], [1.77, 4.75, 0.53], [3.23, 2.21, 0.53], [-1.11, 4.75, 0.57], [4.69, 9.74, 0.51], [6.1, 7.21, 0.53], [1.81, 9.73, 0.53], [7.54, 4.71, 0.57], [9.03, 2.21, 0.57], [4.67, 4.71, 0.52], [1.79, 8.06, 2.9], [3.22, 5.56, 2.91], [-1.11, 8.06, 2.91], [4.67, 3.05, 2.91], [6.12, 0.55, 2.91], [1.78, 3.06, 2.91], [-4.0, 8.06, 2.91], [-2.56, 5.56, 2.93], [4.67, 8.06, 2.9], [-1.1, 3.06, 2.93], [0.34, 0.56, 2.91], [7.56, 3.05, 2.93], [4.66, 6.39, 5.26], [6.12, 3.89, 5.28], [1.78, 6.4, 5.27], [7.57, 1.38, 5.28], [3.23, 8.89, 5.27], [4.68, 1.39, 5.26], [-1.11, 6.39, 5.28], [0.33, 3.9, 5.28], [7.55, 6.38, 5.28], [1.77, 1.39, 5.26], [-2.55, 8.89, 5.26], [10.45, 1.38, 5.28], [7.57, 4.71, 7.68], [9.01, 2.24, 7.68], [4.68, 4.72, 7.61], [10.44, -0.28, 7.62], [6.1, 7.24, 7.64], [7.55, -0.31, 7.64], [1.81, 4.72, 7.64], [3.24, 2.22, 7.61], [-1.13, 4.72, 7.68], [4.66, -0.3, 7.61], [0.33, 7.21, 7.61], [1.77, -0.27, 7.61], [-1.13, 3.07, 10.14], [3.26, 0.56, 12.73], [7.58, 3.06, 10.12], [-4.11, 8.13, 9.96], [-2.56, 5.53, 10.13], [4.66, 8.11, 10.06], [4.72, 3.05, 9.84], [6.09, 0.42, 9.96], [1.9, 3.1, 9.96], [1.74, 8.03, 10.05], [3.27, 5.53, 10.05], [-1.13, 8.01, 9.84], [-2.54, 3.88, 14.75], [6.8, 6.21, 14.79], [5.87, 3.12, 14.82], [4.57, 8.48, 14.89], [3.66, 5.44, 14.89], [2.77, 2.36, 14.95], [8.12, 0.82, 14.83], [1.47, 7.74, 14.88], [0.57, 4.64, 14.8], [-0.31, 1.54, 14.85], [5.05, 0.05, 14.95], [-1.64, 7.0, 14.82], [1.91, -0.77, 14.95], [9.46, 2.1, 17.31], [7.23, 4.41, 17.26], [6.35, 1.34, 17.3], [5.02, 6.7, 17.3], [4.13, 3.64, 17.3], [3.24, 0.55, 17.31], [8.56, -1.0, 17.3], [1.89, 5.94, 17.3], [1.01, 2.87, 17.31], [0.12, -0.24, 17.29], [-0.31, 8.24, 17.3], [-1.2, 5.18, 17.26], [-3.43, 7.45, 17.32], [-2.56, 3.99, 19.69], [6.78, 6.22, 19.78], [5.91, 3.14, 19.74], [4.55, 8.5, 19.74], [3.68, 5.42, 19.74], [2.83, 2.35, 19.77], [8.05, 0.74, 19.69], [1.44, 7.7, 19.77], [0.58, 4.64, 19.75], [-0.22, 1.54, 19.69], [5.01, 0.04, 19.74], [-1.65, 6.97, 19.75], [1.91, -0.75, 19.74], [3.04, 8.86, 12.4], [6.69, 4.28, 12.37], [4.74, 6.57, 12.38], [-1.04, 5.7, 12.37], [-2.97, 7.68, 12.34], [5.97, 1.61, 12.36], [0.96, 2.35, 12.36], [9.84, 1.66, 12.38], [1.9, 6.24, 12.38], [0.3, 0.6, 9.85]], "top_of_the_easiest_route_A": [[6.59, 7.03, 24.88], [9.44, 2.07, 24.97], [0.8, 7.12, 24.88], [3.61, 2.07, 24.88], [-2.54, 3.92, 21.59], [6.77, 6.24, 21.71], [5.93, 3.16, 21.63], [4.52, 8.52, 21.63], [3.68, 5.42, 21.63], [2.84, 2.34, 21.71], [8.09, 0.8, 21.59], [1.43, 7.7, 21.7], [0.59, 4.61, 21.64], [-0.29, 1.55, 21.59], [5.02, 0.04, 21.64], [-1.65, 6.96, 21.65], [1.9, -0.73, 21.65], [2.22, -0.42, 24.78], [-2.12, 7.07, 24.79], [10.94, -0.4, 24.85], [-0.71, 4.6, 24.86], [0.74, 2.11, 24.89], [7.99, 4.53, 24.89], [8.05, -0.42, 24.88], [3.72, 7.06, 24.82], [5.12, -0.43, 24.79], [5.08, 4.54, 24.82], [6.55, 2.02, 24.86], [2.21, 4.63, 24.82], [9.46, 2.09, 21.52], [7.25, 4.42, 22.26], [6.34, 1.36, 22.24], [4.95, 6.73, 22.24], [4.17, 3.67, 22.25], [3.24, 0.52, 22.24], [8.54, -0.99, 22.25], [1.92, 5.88, 22.25], [1.03, 2.83, 22.27], [0.09, -0.24, 22.24], [-0.34, 8.26, 22.24], [-1.17, 5.15, 22.24], [-3.41, 7.49, 22.24], [-2.6, 7.22, 0.57], [0.35, 2.24, 0.57], [3.21, 7.22, 0.57], [6.11, 2.18, 0.56], [0.31, 5.55, 2.9], [3.19, 0.53, 2.9], [6.07, 5.53, 2.9], [8.98, 0.52, 2.9], [3.18, 3.86, 5.26], [0.3, 8.86, 5.24], [8.94, 3.86, 5.29], [6.05, 8.85, 5.22], [6.08, 2.15, 7.6], [3.17, 7.18, 7.66], [0.24, 2.22, 7.8], [-2.64, 7.15, 7.58], [8.81, 0.59, 10.1], [6.09, 5.62, 10.07], [3.43, 0.58, 12.1], [0.29, 5.37, 10.09], [9.48, 2.1, 14.34], [7.26, 4.44, 14.36], [6.42, 1.35, 14.35], [5.03, 6.72, 14.39], [4.17, 3.66, 14.37], [3.27, 0.57, 14.24], [8.6, -0.97, 14.38], [1.92, 5.96, 14.41], [1.02, 2.91, 14.4], [0.16, -0.21, 14.3], [-0.28, 8.26, 14.37], [-1.19, 5.18, 14.38], [-3.4, 7.47, 14.32], [-2.52, 3.89, 16.81], [6.81, 6.22, 16.77], [5.93, 3.14, 16.77], [4.59, 8.52, 16.77], [3.7, 5.44, 16.8], [2.82, 2.35, 16.74], [8.16, 0.82, 16.81], [1.48, 7.75, 16.79], [0.59, 4.67, 16.81], [-0.31, 1.59, 16.78], [5.03, 0.06, 16.74], [-1.64, 6.98, 16.77], [1.94, -0.72, 16.73], [9.47, 2.1, 19.34], [7.23, 4.45, 19.2], [6.33, 1.34, 19.18], [5.02, 6.72, 19.21], [4.14, 3.63, 19.2], [3.24, 0.56, 19.2], [8.56, -1.01, 19.2], [1.91, 5.94, 19.22], [1.07, 2.86, 19.19], [0.15, -0.24, 19.18], [-0.31, 8.26, 19.21], [-1.18, 5.2, 19.2], [-3.42, 7.49, 19.21], [4.13, 3.85, 12.29], [-0.06, 8.29, 12.3], [0.16, -0.52, 12.17], [-1.14, 9.72, 0.52], [0.31, 7.22, 0.51], [-4.01, 9.73, 0.52], [1.75, 4.74, 0.53], [3.21, 2.2, 0.52], [-1.13, 4.74, 0.57], [4.67, 9.73, 0.51], [6.08, 7.19, 0.53], [1.79, 9.72, 0.53], [7.52, 4.7, 0.56], [9.01, 2.2, 0.56], [4.65, 4.7, 0.52], [1.76, 8.04, 2.9], [3.19, 5.54, 2.91], [-1.14, 8.04, 2.89], [4.64, 3.02, 2.91], [6.09, 0.52, 2.89], [1.75, 3.04, 2.91], [-4.04, 8.04, 2.89], [-2.59, 5.53, 2.92], [4.63, 8.03, 2.9], [-1.14, 3.04, 2.93], [0.31, 0.54, 2.9], [7.53, 3.03, 2.92], [4.61, 6.35, 5.27], [6.06, 3.86, 5.28], [1.74, 6.36, 5.28], [7.51, 1.34, 5.24], [3.18, 8.88, 5.29], [4.62, 1.35, 5.25], [-1.15, 6.36, 5.25], [0.29, 3.85, 5.3], [7.49, 6.35, 5.26], [1.7, 1.37, 5.27], [-2.59, 8.86, 5.23], [10.41, 1.35, 5.29], [7.53, 4.65, 7.73], [8.92, 2.08, 7.57], [4.63, 4.66, 7.65], [10.39, -0.32, 7.65], [6.05, 7.18, 7.61], [7.46, -0.35, 7.66], [1.76, 4.67, 7.66], [3.17, 2.12, 7.61], [-1.13, 4.75, 7.59], [4.58, -0.33, 7.59], [0.27, 7.18, 7.64], [1.72, -0.37, 7.46], [-1.87, 3.39, 9.76], [1.78, 0.64, 9.76], [7.16, 2.94, 10.34], [-4.14, 8.14, 9.91], [-2.62, 5.81, 10.24], [4.59, 8.14, 10.02], [4.58, 2.72, 9.83], [5.88, 0.35, 10.0], [2.09, 3.16, 10.04], [1.66, 7.95, 10.03], [3.28, 5.57, 10.04], [-1.31, 8.15, 9.84], [-2.52, 3.9, 14.89], [6.8, 6.22, 14.88], [5.94, 3.15, 14.87], [4.61, 8.52, 14.86], [3.7, 5.45, 14.91], [2.84, 2.36, 14.82], [8.18, 0.82, 14.89], [1.49, 7.76, 14.9], [0.59, 4.7, 14.92], [-0.3, 1.58, 14.84], [5.04, 0.06, 14.83], [-1.62, 6.99, 14.87], [1.94, -0.71, 14.81], [9.49, 2.1, 17.35], [7.24, 4.43, 17.3], [6.35, 1.34, 17.29], [5.04, 6.72, 17.31], [4.14, 3.63, 17.29], [3.26, 0.56, 17.29], [8.59, -1.0, 17.3], [1.92, 5.96, 17.32], [1.05, 2.87, 17.28], [0.16, -0.22, 17.27], [-0.3, 8.27, 17.29], [-1.18, 5.2, 17.31], [-3.42, 7.5, 17.3], [-2.56, 4.0, 19.69], [6.78, 6.24, 19.77], [5.92, 3.14, 19.74], [4.56, 8.51, 19.74], [3.69, 5.43, 19.74], [2.84, 2.35, 19.77], [8.06, 0.74, 19.68], [1.45, 7.71, 19.77], [0.59, 4.64, 19.75], [-0.2, 1.55, 19.69], [5.01, 0.04, 19.74], [-1.64, 6.99, 19.74], [1.92, -0.73, 19.74], [2.97, 8.86, 12.42], [7.46, 4.54, 12.44], [4.82, 6.69, 12.44], [-1.28, 5.01, 12.46], [-3.23, 7.48, 12.39], [6.42, 1.32, 12.41], [1.19, 3.19, 12.53], [9.27, 2.3, 12.42], [1.98, 6.08, 12.46], [-0.17, 1.92, 10.81]]}, "run_times": ["search for forms and paths on the learned potential PET-MAD (213 atoms): 7,487 s on 16 vCPUs (AMD EPYC).", "r²SCAN relaxations of forms, paths and saddles in the DFT code, 17 runs (109 to 213 atoms): 128 to 4,858 s each on 8 vCPUs (AMD EPYC, Intel Xeon).", "search for forms and paths on the learned potential PET-MAD, 9 runs (109 to 213 atoms): 3 to 801 s each on 8 vCPUs (AMD EPYC, Intel Xeon).", "r²SCAN single point, with a search for lower electronic states, in the DFT code, 8 runs (212 to 213 atoms): 38 to 60 s each on one H100.", "PBEsol stresses of the perfect crystal, for its lattice, in the DFT code (4 atoms): 5 s on 16 vCPUs (AMD EPYC).", "PBEsol single point, with a search for lower electronic states, in the DFT code, 4 runs (212 to 213 atoms): 22 to 31 s each on one H100.", "RPBE stresses of the perfect crystal, for its lattice, in the DFT code (4 atoms): 5 s on 16 vCPUs (AMD EPYC).", "RPBE single point, with a search for lower electronic states, in the DFT code, 4 runs (212 to 213 atoms): 23 to 26 s each on one H100.", "r²SCAN single point, with a search for lower electronic states, in the DFT code, 4 runs (108 to 109 atoms): 394 to 553 s each on 8 vCPUs (AMD EPYC, Intel Xeon).", "PBEsol single point, with a search for lower electronic states, in the DFT code, 3 runs (108 to 109 atoms): 115 to 143 s each on 8 vCPUs (AMD EPYC).", "RPBE single point, with a search for lower electronic states, in the DFT code, 3 runs (108 to 109 atoms): 92 to 125 s each on 8 vCPUs (AMD EPYC, Intel Xeon)."]}